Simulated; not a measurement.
{"reaction": "Ir(CH3)F5 + Al(CH3)3 → Ir(CH3)2F4 + Al(CH3)2F", "what": "Exchange of ligands in the gas: F on Ir changes places with CH3 on the Al of Al(CH3)3.", "about": "One reaction of two uncharged molecules in the gas. The first is a precursor for atomic layer or chemical vapour deposition, a fragment of one or the product of its earlier exchanges, and the other a co-reactant, etchant, by-product or radical that it may meet. Such reactions run where doses overlap, and are only analogues of those on a surface. The reaction was listed by rule, so the same pair may react faster in another way, and its molecules may never have been made. Each is taken as a monomer, though some, such as BH3 and many of Al's, dimerise. Formulas show which atoms are joined, and no multiple bonds.", "method": {"program": "PySCF 2.15.1, in Gaussian basis sets with density fitting. Elements beyond Kr have scalar-relativistic core potentials, and lighter ones no relativity.", "search": "The learned potential OrbMol-v2 searched each molecule's shapes, conformers and spins. It sought the path from random guesses with the bonds half made, and by drawing the free molecules together, and followed each saddle down on both sides. Isomers of one complex are taken to interconvert freely.", "structures": "The lowest few forms of each molecule and the lowest path's saddles were relaxed in ωB97X-D3(BJ), in def2-TZVP with def2-SVP on C and H. So were that path's intermediates, and the reactants' complex and the deepest one where the potential binds them by over 34 kJ/mol, in one whole spin. That functional also gave the harmonic vibrations (by finite differences), the dipoles, the Mayer bond orders and the Hirshfeld charges, whose free atoms are spherical, spin-restricted Hartree–Fock ones.", "energies": "Single points on those structures in def2-TZVPD, with no counterpoise correction. ωB97M-V is the main method, and each molecule has the spin that is lowest in it. Open shells are unrestricted, and so is a singlet saddle, pair's complex or molecule with a partly filled d shell, where ωB97X-D3(BJ) finds that lower. Those states were tested for stability only in that functional, from which the others start. The d⁰ molecules of Cr, Ru and Os were tested too, unless a doubt says otherwise, but are taken as open shells only where all four functionals prefer that by 8 kJ/mol or more, since exact exchange favours it. Other singlet molecules are restricted and untested. r²SCAN has no exact exchange, and usually puts barriers too low. Spin–orbit coupling is left out, but for the levels of free O, OH and halogen atoms, which are from separate first-order PBE0 runs in our DFT code.", "CCSD(T)": "On restricted Hartree–Fock orbitals with a frozen core, in def2-TZVPP, plus MP2's change on going to def2-QZVPP. It isn't extrapolated to a complete basis. Transition metals' outer s and p shells, and the d shells of Ga to Br and In to I, are correlated in these valence bases with no counterpoise correction, which overbinds their saddles and complexes (by up to 26 kJ/mol, or 39%, in a few tests in MP2).", "thermal_terms": "Ideal gases at 1 bar, of rigid rotors with unscaled harmonic vibrations, each in one conformer. The entropy of modes under about 100 cm⁻¹ is damped by Grimme's formula. All the methods share these terms.", "rates": "Transition-state theory from the free reactants over each saddle, with Eckart's tunnelling. That is in series with their meeting, as hard spheres 5 Å across, and with the products' parting, by detailed balance with such a meeting (or for a single product, with its falling apart at kT/h). They're forward rates, in the limit of high pressure, with any complex in a steady state. An error of 10 kJ/mol changes one eightfold at 300 °C. The shared entropies' error can be tenfold too, and isn't in the spread."}, "known_errors": ["Against measurements on small molecules, ωB97M-V missed three of our five marks. Its reaction enthalpies are off by 7 kJ/mol on average (8%) in 27 cases with no transition metal, which passed, and by 20 (24%) in 14 with one, which missed. Its 16 rates of abstraction are off threefold on average, which passed. Its 12 other rates are off twentyfold, and their changes between like cases by 106%, which missed. The worst are its only two of transition metals: Ti(NMe2)4 with NH3 is ten million times too slow, for no known reason, and Fe(CO)4 with H2, which changes spin, 20,000 times too fast. Its 20 activation energies are off by 7 kJ/mol (42%), which missed. In that order CCSD(T), which lacks that Ti case, is off by 6%, 16%, elevenfold, eightfold and 21%. Four more cases have no calculated rate. Nearly all the rates are of silanes and germanes, and none is of Mo, W, Ru, Rh or Ir, nor of an exchange between centres, a silylation, an addition to an oxo or a transfer of O.", "In 47 random cases with a rate, most of them small, a separate search from other random starts gave one over ten times higher in 1 (2%), by 300,000 times, and over ten times lower in 2.", "DFT refines only the potential's lowest saddle for a stage, unless that fails. "], "molecules": {"Ir(CH3)F5": {"spin": "quartet", "reacting_bonds": ["Ir–F 1.84 Å, order 0.94"], "charges_e": ["Ir +0.80"], "dipole_D": 3.66, "symmetry_number": 4}, "Al(CH3)3": {"spin": "singlet", "reacting_bonds": ["Al–C 1.96 Å, order 1.05"], "dipole_D": 0.01, "symmetry_number": 6}, "Ir(CH3)2F4": {"spin": "doublet", "reacting_bonds": ["Ir–C 2.04 Å, order 0.91"], "charges_e": ["Ir +0.60"], "dipole_D": 1.01, "symmetry_number": 1}, "Al(CH3)2F": {"spin": "singlet", "reacting_bonds": ["Al–F 1.67 Å, order 1.06"], "charges_e": ["Al +0.65"], "dipole_D": 1.97, "symmetry_number": 2}}, "reaction_enthalpy_at_298_K_kJ_mol": {"ωB97M-V": -302.1, "PW6B95-D3(BJ)": -298.4, "PBE0-D3(BJ)": -274.2, "r²SCAN-D4": -241.9, "CCSD(T)": -324.7, "range": "82.8 kJ/mol, 29% of their mean size", "signs": "agree"}, "of_which_zero_point_kJ_mol": 7.5, "reaction_entropy_at_298_K_J_mol_K": -2.4, "ωB97M-V_reaction_free_energy_at_1_bar_kJ_mol": {"100 °C": -301.8, "200 °C": -302.3, "300 °C": -302.9, "400 °C": -303.6}, "paths": [{"whole_spin": "doublet", "tries": 64, "path": "The lowest found. A lower one may exist.", "stages": [{"no_saddle_in_DFT": "On the potential the free reactants can fall together into the products' complex with no barrier. ωB97X-D3(BJ) single points at 20 places on that approach, from +50 to -382 kJ/mol over those molecules in their lowest spins, rise by 9 kJ/mol, so there may be a barrier of up to about that, but a search from their top found no saddle of this reaction."}]}, {"whole_spin": "quartet", "tries": 128, "path": "The lowest found. A lower one may exist.", "stages": [{"no_barrier": "On the potential the free reactants can fall together into an intermediate with no barrier. ωB97X-D3(BJ) single points at 17 places on that approach, from -97 to -302 kJ/mol over those molecules in their lowest spins, show none over 4 kJ/mol, though one between two of them wouldn't show, and that functional and basis tend to bind more than ωB97M-V does."}, {"saddle_between": "an intermediate that of the reacting bonds has only the old Ir–F and the new Al–F and the products' complex, by descents in DFT", "imaginary_mode_cm-1": "97i", "enthalpy_over_the_free_reactants_at_298_K_kJ_mol": {"ωB97M-V": -296.5, "PBE0-D3(BJ)": -259.5, "r²SCAN-D4": -240.7, "range": "55.8 kJ/mol, 21% of their mean size", "signs": "agree"}, "of_which_zero_point_kJ_mol": 0.6, "entropy_at_298_K_J_mol_K": -160.3, "parting": ["Ir–F 2.63 Å, order 0.10", "Al–C 4.15 Å, order 0.00"], "forming": ["Ir–C 2.92 Å, order 0.23", "Al–F 1.73 Å, order 0.81"], "other_bonds_between_the_two": ["F–Al 1.90 Å, order 0.45"], "charge_on_the_first_reactants_atoms_e": -0.12, "spin_on_them": 2.14, "structure_Å": "Ir 0.00 0.00 0.00; C 0.78 0.52 -1.80; H 1.55 -0.24 -2.02; H -0.05 0.52 -2.52; H 1.22 1.51 -1.65; F 0.18 1.70 0.67; F 0.22 -1.52 2.14; F -1.71 0.38 -0.68; F 1.86 -0.35 0.63; F -0.13 -1.73 -0.58; Al 1.93 -1.31 2.27; C -1.92 0.24 2.19; H -1.22 0.44 3.00; H -2.45 1.07 1.72; H -2.30 -0.77 2.05; C 2.39 0.04 3.60; H 2.28 -0.35 4.63; H 1.75 0.93 3.52; H 3.44 0.38 3.50; C 2.97 -2.90 1.87; H 3.00 -3.59 2.73; H 2.54 -3.47 1.02; H 4.01 -2.66 1.62"}], "lowest_complexes_found": [{"what": "the products' complex", "enthalpy_over_the_free_reactants_at_298_K_kJ_mol": {"ωB97M-V": -472.6, "PW6B95-D3(BJ)": -456.2, "PBE0-D3(BJ)": -432.4, "r²SCAN-D4": -410.2, "range": "62.4 kJ/mol, 14% of their mean size", "signs": "agree"}, "entropy_at_298_K_J_mol_K": -144.3, "parting": ["Ir–F 3.90 Å, order 0.00", "Al–C 3.54 Å, order 0.00"], "forming": ["Ir–C 2.04 Å, order 1.04", "Al–F 1.67 Å, order 1.07"], "other_bonds_between_the_two": ["F–Al 1.89 Å, order 0.51", "F–Al 1.77 Å, order 0.72"], "charge_on_the_first_reactants_atoms_e": -0.42, "spin_on_them": 1.96}, {"what": "an intermediate that of the reacting bonds has only the old Ir–F and the new Al–F", "enthalpy_over_the_free_reactants_at_298_K_kJ_mol": {"ωB97M-V": -314.0, "PW6B95-D3(BJ)": -298.0, "PBE0-D3(BJ)": -278.9, "r²SCAN-D4": -256.5, "range": "57.5 kJ/mol, 20% of their mean size", "signs": "agree"}, "entropy_at_298_K_J_mol_K": -128.7, "parting": ["Ir–F 2.23 Å, order 0.19", "Al–C 4.58 Å, order 0.00"], "forming": ["Ir–C 4.17 Å, order 0.02", "Al–F 1.78 Å, order 0.70"], "other_bonds_between_the_two": ["F–Al 1.90 Å, order 0.47"], "charge_on_the_first_reactants_atoms_e": -0.11, "spin_on_them": 2.03}, {"what": "the reactants' complex", "enthalpy_over_the_free_reactants_at_298_K_kJ_mol": {"ωB97M-V": -282.5, "PW6B95-D3(BJ)": -269.9, "PBE0-D3(BJ)": -253.5, "r²SCAN-D4": -226.3, "range": "56.2 kJ/mol, 22% of their mean size", "signs": "agree"}, "entropy_at_298_K_J_mol_K": -138.1, "parting": ["Ir–F 2.27 Å, order 0.14", "Al–C 2.36 Å, order 0.46"], "forming": ["Ir–C 3.99 Å, order 0.00", "Al–F 1.73 Å, order 0.77"], "charge_on_the_first_reactants_atoms_e": -0.36, "spin_on_them": 2.01}]}], "rates": {"whole_spin": "doublet", "no_saddle": "The methods enter only by the reaction's free energy, so their agreement says nothing of the rate's error.", "°C": [100, 200, 300, 400], "log10_rate_constant_cm3_per_molecule_and_s": {"hard spheres": [-9.5, -9.5, -9.4, -9.4]}, "ωB97M-V_log10_chance_per_collision": [0.0, 0.0, 0.0, 0.0], "ωB97M-V_limited_at_300_°C_by": "the reactants' meeting, so this is only a ceiling, and the need to line up can make the real rate far lower"}, "doubts": ["An open 5d shell has strong spin–orbit coupling, which is left out, and can move these energies by tens of kJ/mol.", "Some of these results are doubtful; see the notes after them."], "notes_on_the_results": {"doubts": ["A stage of the doublet path has no saddle in DFT, and its rate takes that stage to be no bottleneck.", "The quartet saddle didn't converge in PW6B95-D3(BJ).", "The rate is the doublet path's, which the reactants in their lowest spins can reach only by a change of spin. That crossing wasn't calculated, and can make it far slower.", "At 100 °C and 1 bar a complex's free energy in ωB97M-V is 116 kJ/mol under both the free reactants' and the products'. So once collisions have cooled it the pair can be held there, and the products may come far more slowly than this rate, which counts only free reactants."]}, "run_times": ["search over shapes, conformers and spins, with the learned potential OrbMol-v2, 4 runs (10 to 13 atoms): 19 to 43 s each on 4 vCPUs (AMD EPYC, Intel Xeon).", "ωB97X-D3(BJ) relaxations and vibrations, and single points in four functionals, in PySCF, 2 runs (10 to 13 atoms): 2,145 to 2,401 s each on 8 vCPUs (AMD EPYC, Intel Xeon).", "ωB97X-D3(BJ) relaxations and vibrations, and single points in four functionals, in PySCF, 2 runs (10 to 13 atoms): 127 to 320 s each on 4 vCPUs (AMD EPYC).", "search for a reaction's path, with the learned potential OrbMol-v2, 3 runs (23 atoms): 425 to 954 s each on 16 vCPUs (AMD EPYC, Intel Xeon).", "ωB97X-D3(BJ) single points along a path, and a saddle search from its top, in PySCF (23 atoms): 20,438 s on 16 vCPUs (AMD EPYC).", "ωB97X-D3(BJ) single points along a path, in PySCF (23 atoms): 7,615 s on 16 vCPUs (AMD EPYC).", "ωB97X-D3(BJ) saddle search and vibrations, and single points in four functionals, in PySCF (23 atoms): 11,872 s on 16 vCPUs (AMD EPYC).", "ωB97X-D3(BJ) relaxation of a complex, its vibrations, and single points in four functionals, in PySCF, 3 runs (23 atoms): 4,755 to 9,801 s each on 16 vCPUs (AMD EPYC, Intel Xeon).", "CCSD(T) in a triple-zeta basis, and MP2 in that and a quadruple-zeta one, in PySCF, 2 runs (10 to 13 atoms): 6,511 to 11,126 s each on 32 vCPUs (AMD EPYC, Intel Xeon).", "CCSD(T) in a triple-zeta basis, and MP2 in that and a quadruple-zeta one, in PySCF, 2 runs (10 to 13 atoms): 176 to 398 s each on 8 vCPUs (AMD EPYC)."]}